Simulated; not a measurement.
{"formula": "TmSc3(BO3)4", "space_group": "P-1", "property": "effective masses", "method": {"name": "r²SCAN without spin–orbit coupling or phonons, as the bare bands' conductivity masses, averaged over each edge's carriers at 300 K", "program": "Our DFT code and BoltzTraP2 26.3.1", "known_error": "We have no test with 4f electrons in the core, and in our tests against HSE06 with spin–orbit coupling, r²SCAN's mean masses were 8% off for the electrons of 12 semiconductors and 13% off for the holes of nine, which were mostly too light."}, "notes": ["A carrier's mass is the harmonic mean over directions.", "The distance to the next band is the least at one k-point, among the states within 0.1 eV of the edge.", "Real 4f levels, which are left out, can lie within the gap, and then take the place of a band edge.", "The calculated cell is nearly 2 copies of a smaller one. That folds the bands, so the next band can be the same one, brought from another wavevector.", "The remaining notes are on the crystal's structure and ground state.", "Tm is calculated as trivalent, with its 4f electrons held in the core, so their moment and levels are left out. Its PAW file is pslibrary's, regenerated with an added f projector that was set by agreement with VASP.", "Tm's empty 4f level may really lie below the conduction band, and narrow the gap.", "The gap in r²SCAN is usually too narrow, unless a real 4f level lies inside it."], "caution": "The crystal's structure or ground state is in some doubt; see the notes after the results.", "values": {"electron_mass_mₑ": 1.9, "electron_masses_by_direction_mₑ": {"at 17° from [110]": 1.7, "at 16° from [1−11]": 2.0, "at 17° from [1−1−1]": 2.1}, "electron_density_of_states_mass_mₑ": 1.9, "effective_density_of_conduction_states_at_300_K_per_cm3": 6.7e+19, "distance_to_the_next_conduction_band_eV": 0.08, "hole_mass_mₑ": 2.7, "hole_masses_by_direction_mₑ": {"at 16° from [011]": 2.2, "at 15° from the normal to the bc plane": 2.5, "at 10° from [01−1]": 4.1}, "hole_density_of_states_mass_mₑ": 4.6, "effective_density_of_valence_states_at_300_K_per_cm3": 2.5e+20, "distance_to_the_next_valence_band_eV": 0.01}, "structure": {"cell": {"a": 4.799, "b": 5.871, "c": 7.595, "alpha": 104.92, "beta": 90.06, "gamma": 90.02}, "sites": [["Tm", "1a", 0, 0, 0], ["Sc", "1b", 0, 0, 0.5], ["Sc", "1e", 0.5, 0.5, 0], ["Sc", "1h", 0.5, 0.5, 0.5], ["B", "2i", 0.0019, 0.4951, 0.7473], ["B", "2i", 0.498, 0.9974, 0.2564], ["O", "2i", 0.144, 0.3538, 0.602], ["O", "2i", 0.1493, 0.6319, 0.892], ["O", "2i", 0.2119, 0.9979, 0.2598], ["O", "2i", 0.2859, 0.4968, 0.2506], ["O", "2i", 0.3523, 0.8541, 0.6059], ["O", "2i", 0.3672, 0.149, 0.8895]], "relaxed_in": "r²SCAN", "starting_structure": "a guess, made by putting other elements into another crystal's structure, and relaxing or resizing it with learned potentials"}, "ground_state": {"method": "r²SCAN", "program": "our DFT code", "energy_above_hull_meV_per_atom": 10, "magnetic_order_without_4f_moments": "none"}, "notes_on_the_results": {"notes": ["The remaining notes are on the crystal's structure and ground state.", "Learned potentials relaxed some other structures of this formula and put them higher, and DFT didn't calculate them, so one may still be lower."]}, "run_times": {"this_property": ["Our DFT code, r²SCAN single point with band energies, 5 runs (20 atoms, 48 k-points): from 11 s (bands at 141 k-points) to 22 s (bands at 320 k-points) on 16 vCPUs (Intel Xeon), summing to 80 s.", "BoltzTraP2, band interpolation and Boltzmann transport (20 atoms, 9 bands, 664 irreducible k-points): 11 s on 4 vCPUs (AMD EPYC).", "Together these used 22 vCPU-minutes."]}}